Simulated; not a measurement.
{"formula": "Li2PtPoO6", "space_group": "Pnn2", "property": "Bader charges", "method": {"name": "r²SCAN, with Bader's analysis of the density", "program": "our DFT code", "known_error": "In our tests on over 100 crystals, our DFT code's and VASP's mean charges of an element differed by 0.01 e in the median, and by about 0.3 e at most, in perchlorates, where our DFT code's match a calculation with all the electrons."}, "notes": ["A Bader charge is not an oxidation state: in a salt it's usually smaller, and in an alloy it also counts how the atoms share the space.", "Our own script averages the atoms' charges, and gives any maximum of the density on a bond between two like atoms of a non-metal or metalloid to those atoms.", "The values leave out spin–orbit coupling.", "The remaining notes are on the crystal's structure and ground state.", "Nearly all the compounds of Po from which the hull is built are copies of like elements' compounds, so a missing competing phase is likelier than usual."], "caution": "The crystal's structure or ground state is in some doubt; see the notes after the results.", "values": {"mean_charges_e": {"Li": 0.91, "Pt": 1.74, "Po": 2.84, "O": -1.07}, "mean_basin_volumes_Å3": {"Li": 3.0, "Pt": 12.2, "Po": 12.8, "O": 13.4}}, "structure": {"cell": {"a": 4.884, "b": 5.322, "c": 8.599}, "sites": [["Li", "2a", 0, 0, 0], ["Li", "2b", 0, 0.5, 0.3954], ["Pt", "2a", 0, 0, 0.6024], ["Po", "2b", 0, 0.5, 0.79], ["O", "4c", 0.2073, 0.32, 0.6051], ["O", "4c", 0.2138, 0.8381, 0.7704], ["O", "4c", 0.2379, 0.8234, 0.4447]], "relaxed_in": "r²SCAN", "starting_structure": "a guess, made by putting other elements into another crystal's structure, with its cell estimated from like compounds, by learned potentials and a fit to DFT's volumes"}, "ground_state": {"method": "r²SCAN", "program": "our DFT code", "energy_above_hull_meV_per_atom": 14, "magnetic_order": "none"}, "notes_on_the_results": {"notes": ["The remaining notes are on the crystal's structure and ground state.", "In our tests on compounds of Rh, Ir, Pd, Pt or Au with oxygen or a halogen, so narrow a gap in r²SCAN was typically 45 to 65% narrower than HSE06's, which may itself be too wide."]}, "run_times": {"this_property": ["Our DFT code, r²SCAN single point with Bader charges (20 atoms, 180 k-points): 52 s on 4 vCPUs (Intel Xeon)."]}}